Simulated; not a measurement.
{"property": "segregation of a dopant, solute or vacancy to a planar fault", "host": "Ge", "host_structure": "diamond-cubic", "fault": "extrinsic stacking fault on (1 1 1)", "guest": "Tl on a site of Ge, at a charge of −1", "series": ["Guests on sites of Ge at the extrinsic stacking fault on (1 1 1) in diamond-cubic Ge"], "definition": "A segregation energy is that of the cell with the guest at a site, less that with it at the reference, 11.1 Å from the fault's middle. A negative one means that the fault binds the guest. The cell has a uniform background of opposite charge, and no free carriers. The record is for this charge alone, which needn't be the stable one.", "method": "r²SCAN in VASP 6.6.1, with plane waves and PAW, in a fixed periodic cell of 168 sites, in which the faults lie 23 Å apart and the guest 13.9 Å from its images. The learned potential PET-MAD, which knows no charge, relaxed 24 starts, with the guest or its neighbours pushed off each site. r²SCAN relaxed every atom, from each ideal site, shaken and without symmetry. It took the PAW files Ge and Tl_d, and our own optimiser moved the atoms. Any Bader charges are critic2's, on VASP's grid, and any moments are within the PAW spheres. The plane waves had a cutoff of 350 eV, with Gaussian smearing of 0.01 eV, and energies are taken to zero width. The k-mesh was 2×2×1, shifted off Γ. Each final structure was run with and without spin, unless it had closed shells and a gap of over 0.4 eV, and the lower state kept. HSE06 and PBEsol repeated the main sites as single points on r²SCAN's structures, at 350 and 350 eV. The structures were scaled by 1.004 for PBEsol, which brings the pure host to that functional's own volume. HSE06 began from r²SCAN's spin, at the one k-point (¼, ¼, ¼) and with a coarser grid for the orbitals, and its energies add r²SCAN's change from those to its own mesh and grid. There is no spin–orbit coupling, and no vibration or temperature. Neighbours are listed out to 3.00 Å, or to 1.22 times the nearest one's distance if that is more. The clean fault's and the perfect crystal's values are from smaller cells, with their own meshes and cutoffs. VASP's warning BRMIX is harmless where it comes from starting a charged cell with neutral atoms' densities.", "known_errors": "No segregation energy has been checked against a measurement. Wider or longer cells moved ten guests' energies by 0.003 eV (3%) on average, and at most by 0.019. A search with about three times the starts, and harder shakes, changed one of 32 cases drawn at random by over 0.01 eV: an interstitial H, by 0.08. None of those guests had a lone pair. Any checks and tests that are quoted were made in another program, our DFT code, on like cells. On 33 cases in semiconductors, the two programs' segregation energies differed on average by 0.005 eV (2%) in r²SCAN and 0.004 (2%) in HSE06, and at most by 0.04 of 1.5 eV.", "segregation_energy_on_the_site_nearest_the_fault's_middle_eV": {"r2SCAN": 0.014, "HSE06": 0.016, "PBEsol": 0.02}, "agreement": "The methods agree on the sign. They span 0.006, or 36% of their mean size.", "lowest_site_near_the_fault": {"height_ang": -4.53, "segregation_energy_eV": {"r2SCAN": -0.034, "HSE06": -0.032, "PBEsol": -0.024}}, "sites": [{"height_ang": -1.23, "segregation_energy_eV": {"r2SCAN": 0.014, "HSE06": 0.016, "PBEsol": 0.02}, "r2SCAN": {"without_the_guest": {"stacking": "cubic", "neighbours_ang": "4 Ge at 2.459"}, "neighbours_ang": "1 Ge at 2.581, 3 Ge at 2.588", "move_off_the_site_ang": 0.0, "bader_charge_e": 0.0, "gap_on_a_mesh_that_misses_the_band_edges_eV": 0.72}}, {"height_ang": -2.05, "segregation_energy_eV": {"r2SCAN": -0.03, "HSE06": -0.027, "PBEsol": -0.019}, "r2SCAN": {"without_the_guest": {"stacking": "hexagonal", "neighbours_ang": "3 Ge at 2.460, 1 Ge at 2.480"}, "neighbours_ang": "3 Ge at 2.588, 1 Ge at 2.601", "move_off_the_site_ang": 0.02, "bader_charge_e": 0.0, "gap_on_a_mesh_that_misses_the_band_edges_eV": 0.73}}, {"height_ang": -4.53, "segregation_energy_eV": {"r2SCAN": -0.034, "HSE06": -0.032, "PBEsol": -0.024}, "r2SCAN": {"without_the_guest": {"stacking": "hexagonal", "neighbours_ang": "3 Ge at 2.460, 1 Ge at 2.480"}, "neighbours_ang": "3 Ge at 2.588, 1 Ge at 2.601", "move_off_the_site_ang": 0.02, "bader_charge_e": 0.0, "gap_on_a_mesh_that_misses_the_band_edges_eV": 0.74}}, {"height_ang": -5.35, "segregation_energy_eV": {"r2SCAN": 0.002}, "r2SCAN": {"without_the_guest": {"stacking": "cubic", "neighbours_ang": "4 Ge at 2.460"}, "neighbours_ang": "3 Ge at 2.588, 1 Ge at 2.590", "move_off_the_site_ang": 0.01, "bader_charge_e": 0.0, "gap_on_a_mesh_that_misses_the_band_edges_eV": 0.73}}, {"height_ang": -8.63, "segregation_energy_eV": {"r2SCAN": 0.004}, "r2SCAN": {"without_the_guest": {"stacking": "cubic", "neighbours_ang": "4 Ge at 2.460"}, "neighbours_ang": "3 Ge at 2.583, 1 Ge at 2.587", "move_off_the_site_ang": 0.0, "bader_charge_e": 0.0, "gap_on_a_mesh_that_misses_the_band_edges_eV": 0.78}}, {"height_ang": -11.09, "role": "the reference", "stands_at_eV": 0.0, "r2SCAN": {"without_the_guest": {"stacking": "cubic", "neighbours_ang": "4 Ge at 2.460"}, "neighbours_ang": "3 Ge at 2.583, 1 Ge at 2.587", "move_off_the_site_ang": 0.0, "bader_charge_e": 0.0, "gap_on_a_mesh_that_misses_the_band_edges_eV": 0.81}}], "clean_fault_r2SCAN": {"energy_mJ_per_m2": 71.8, "expansion_along_the_normal_ang": 0.043, "volume_for_each_site_ang3": 22.95}, "perfect_crystal_r2SCAN": {"space_group": "Fd-3m (227)", "unstrained_cell_to_which_the_indices_refer": {"a_ang": 5.68, "b_ang": 5.68, "c_ang": 5.68, "alpha": 90.0, "beta": 90.0, "gamma": 90.0}, "bulk_modulus_at_fixed_shape_and_sites_GPa": 73, "unstrained_gap_on_its_own_denser_mesh_eV": 0.37}, "structures_r2SCAN": {"about": "The atoms are those nearest the guest, in Å from it, with z along the fault's normal.", "cell_ang": [[12.049, -6.957, 0.0], [0.0, 13.913, 0.0], [0.0, 0.0, 22.998]], "at_a_height_of_-1.23_ang": ["Tl 0.000 0.000 0.000", "Ge -0.001 0.003 2.581", "Ge -2.115 -1.218 -0.860", "Ge 2.114 -1.220 -0.861", "Ge -0.002 2.442 -0.860", "Ge 2.040 -3.497 -0.009", "Ge 4.050 -0.020 -0.009", "Ge 2.004 3.521 -0.009", "Ge -0.003 -2.320 3.323", "Ge -2.048 -3.497 -0.009", "Ge -2.010 3.519 -0.009", "Ge 2.009 1.163 3.324", "Ge -4.054 -0.020 -0.009", "Ge -2.013 1.163 3.323", "Ge 2.038 -1.177 -3.315", "Ge -2.042 -1.176 -3.314", "Ge -0.002 2.357 -3.314", "Ge -0.003 0.001 -4.077"], "at_the_reference": ["Tl 0.000 0.000 0.000", "Ge 2.108 1.218 -0.861", "Ge -0.001 -2.435 -0.861", "Ge -2.110 1.218 -0.861", "Ge 0.000 0.000 2.587", "Ge 2.007 -3.517 -0.014", "Ge 4.050 0.022 -0.015", "Ge -2.011 -1.161 3.319", "Ge 2.043 3.498 -0.015", "Ge -2.008 -3.518 -0.015", "Ge 2.012 -1.161 3.319", "Ge 0.000 2.322 3.319", "Ge -2.044 3.498 -0.015", "Ge -4.052 0.021 -0.014", "Ge 2.041 1.180 -3.296", "Ge -0.001 -2.358 -3.296", "Ge -2.043 1.180 -3.297"]}, "run_times": ["r²SCAN relaxation of the perfect crystal, in VASP (2 atoms): 169 s on 16 vCPUs (AMD EPYC).", "r²SCAN relaxation of a fault, with single points of it and of the perfect crystal, in VASP (14 atoms): 325 s on 32 vCPUs (AMD EPYC).", "a search of a guest's sites and forms on the learned potential PET-MAD (168 atoms): 111 s on 16 vCPUs (AMD EPYC).", "r²SCAN runs of the wide cell without a guest, in VASP, 2 runs (168 atoms): 405 to 1,621 s each on 32 vCPUs (AMD EPYC).", "r²SCAN relaxation and single point of a guest at one site, in VASP, 6 runs (168 atoms): 896 to 1,159 s each on 32 vCPUs (AMD EPYC, Intel Xeon).", "HSE06 single points on r²SCAN's structures, in VASP, 4 runs (168 atoms): 1,645 to 2,428 s each on 32 vCPUs (AMD EPYC).", "PBEsol search for the perfect crystal's volume, in VASP (2 atoms): 15 s on 16 vCPUs (AMD EPYC).", "PBEsol single points on r²SCAN's structures, in VASP, 4 runs (168 atoms): 180 to 267 s each on 32 vCPUs (AMD EPYC)."]}